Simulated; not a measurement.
{"series": "Adsorption of WF6 on fluorinated crystalline oxides, beyond DFT", "what_changes": "the oxide", "about": "These values are gathered from the members' own records, and the series may have further members that aren't given here. A pair of members is compared in the methods that have both. The methods disagree on it if two put it in opposite orders, each by more than any stated margin, and it's otherwise too close to tell if one is within that margin. Signs are counted likewise. A percentage is null where the mean size is within the margin. Agreement between methods doesn't show that they're right.", "quantities": [{"quantity": "adsorption energy, in eV", "methods_and_checks": ["Plane-wave PAW DFT, with one adsorbate in a periodic slab's cell. A learned potential proposed the poses, r²SCAN+rVV10 relaxed the best, and the other functionals took its lowest structure, which they relaxed again on metals and left as it was elsewhere, so another form may be lower in them. Each value is for the lowest structure found in which the adsorbate stays whole, counted from the clean slab and the free adsorbate, and is negative for binding. A member that reacted in every start, or in effect in its lowest structure, is missing. Reactions weren't searched for and no barrier was calculated, so a member with no remark on a lower product may be only metastable too. Members can also differ in their cell, as each one's coverage shows, and unlike surfaces in their slab's thickness and in how fully they're ended. The methods beyond DFT are single points on r²SCAN+rVV10's structures. The RPA takes the whole slab and PBEsol's orbitals, and rSE adds renormalised single excitations. A CCSD(T)-corrected value is RPA+rSE's on the slab, or failing that r²SCAN+rVV10's, plus CCSD(T)'s difference from it on a capped cluster."], "members": [{"member": "fluorinated α-Al₂O₃(0001), with 15.3 bridging F per nm²", "note": "0.7 per nm²; no bond to the surface; in r²SCAN+rVV10 its class is unchecked against measurements; in RPA+rSE its class is unchecked against measurements", "RPA+rSE": -0.24, "RPA": -0.18, "r²SCAN+rVV10": -0.28, "rev-vdW-DF2": -0.19, "RPBE-D3": -0.26, "HSE06-D3": -0.35, "ωB97M-V": -0.27}, {"member": "fluorinated monoclinic HfO₂(-111), with 18.3 F per nm²", "note": "0.8 per nm²; F bonded to the surface's Hf at 2.40 Å, with 1 Hf–F bond of the slab opened; counted from a metastable form of the clean slab; in r²SCAN+rVV10 its class is unchecked against measurements; in RPA+rSE its class is unchecked against measurements", "RPA+rSE": -0.49, "RPA": -0.41, "r²SCAN+rVV10": -0.52, "rev-vdW-DF2": -0.27, "RPBE-D3": -0.19, "HSE06-D3": -0.55, "ωB97M-V": -0.49}], "agreement": {"margin": 0.05, "all methods": {"on_each_member's_sign": {"agree": 2, "disagree": 0}, "on_each_pair's_order": {"agree": 0, "disagree": 1}}, "RPA against RPA+rSE": {"on_each_member's_sign": {"agree": 2, "disagree": 0}, "on_each_pair's_order": {"agree": 1, "disagree": 0}, "mean_difference": 0.07, "mean_absolute_difference_as_percent_of_the_mean_size": 19.2, "mean_absolute_difference_in_changes_between_members_as_percent_of_their_mean_size": 8.0}, "r²SCAN+rVV10 against RPA+rSE": {"on_each_member's_sign": {"agree": 2, "disagree": 0}, "on_each_pair's_order": {"agree": 1, "disagree": 0}, "mean_difference": -0.035, "mean_absolute_difference_as_percent_of_the_mean_size": 9.6, "mean_absolute_difference_in_changes_between_members_as_percent_of_their_mean_size": 4.0}, "rev-vdW-DF2 against RPA+rSE": {"on_each_member's_sign": {"agree": 2, "disagree": 0}, "on_each_pair's_order": {"agree": 1, "disagree": 0}, "mean_difference": 0.135, "mean_absolute_difference_as_percent_of_the_mean_size": 37.0, "mean_absolute_difference_in_changes_between_members_as_percent_of_their_mean_size": 68.0}, "RPBE-D3 against RPA+rSE": {"on_each_member's_sign": {"agree": 2, "disagree": 0}, "on_each_pair's_order": {"agree": 0, "disagree": 1}, "mean_difference": 0.14, "mean_absolute_difference_as_percent_of_the_mean_size": 43.8, "mean_absolute_difference_in_changes_between_members_as_percent_of_their_mean_size": 128.0}, "HSE06-D3 against RPA+rSE": {"on_each_member's_sign": {"agree": 2, "disagree": 0}, "on_each_pair's_order": {"agree": 1, "disagree": 0}, "mean_difference": -0.085, "mean_absolute_difference_as_percent_of_the_mean_size": 23.3, "mean_absolute_difference_in_changes_between_members_as_percent_of_their_mean_size": 20.0}, "ωB97M-V against RPA+rSE": {"on_each_member's_sign": {"agree": 2, "disagree": 0}, "on_each_pair's_order": {"agree": 1, "disagree": 0}, "mean_difference": -0.015, "mean_absolute_difference_as_percent_of_the_mean_size": 4.1, "mean_absolute_difference_in_changes_between_members_as_percent_of_their_mean_size": 12.0}}}]}